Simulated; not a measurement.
{"material": "P-31m CdAs₂O₆(10-10) on P4₂/nmc HfO₂(001)", "family": "junctions of semiconductors and insulators", "design": {"substrate": "HfO2 P4_2/nmc", "film": "CdAs2O6", "fit": 1}, "method": "One abrupt interface between two stoichiometric slabs in vacuum, at 0 K, with the film strained to the substrate. Indices are on the axes of each space group's standard setting. Each crystal was relaxed beforehand in r²SCAN+rVV10 in VASP. The learned potential PET-MAD ranked its faces and endings, and with D3 chose the arrangement, and but for magnetic metals and some other magnets set the film's thinning and inner displacements and each slab's far face, which DFT holds as they are. r²SCAN+rVV10 in our DFT code (PAW, 480 eV, dipole correction) relaxed up to 6 Å on each side of the interface, and the same atoms of each slab alone, for up to three pairs of endings. The values are those of the pair with the highest work of separation less the cost of its two cuts, which is the potential's less what the bare slabs gain in DFT. Band edges are those of the unstrained bulk crystals in HSE06, plus any spin–orbit shift from r²SCAN in VASP, lined up by the atoms' potentials in each slab's middle, and followed to the interface along any field there.", "check_against_measurements": {"summary": "The valence offsets were compared with published measurements on 103 pairs, whatever face was measured, and the conduction offsets on 40, many of them derived from measured gaps. They were 0.91 and 0.93 eV off (root mean square). Half of the valence offsets were within 0.38 eV, but 19 missed by over 1 eV, and the worst by 3.9 eV. Sorted afterwards, those with a face that is said to be made neutral by a partly filled plane, or with a warning of a field, did no better than predicting no change, and those with a gap of over 6 eV were about 1.2 eV off. The work and the dipole are unchecked. About a fifth of the library was added after this comparison: most of its magnets, ordered alloys and semimetals, every crystal of over 24 atoms, and those with Pr, Nd or a noble gas.", "properties": {"valence offset": {"bar": "missed, with a mean error in a change of 0.92 eV, against a bar of 0.35 and 1.76 for predicting no change", "least_change_taken_as_resolved": "0.95 eV"}, "conduction offset": {"bar": "missed, with a mean error in a change of 0.70 eV, against a bar of 0.35 and 1.42 for predicting no change", "least_change_taken_as_resolved": "0.95 eV"}}}, "warnings": ["Nothing tests how far the two crystals would react in time, or whether this interface could be grown. Other faces, endings or oxygen contents can give very different values."], "caution": "Some of these results are doubtful; see the notes after them.", "substrate": {"formula": "HfO2", "space_group": "P4_2/nmc", "lattice_lengths_A": [3.564, 3.564, 5.152], "face": "(001)", "cells_in_the_ending": 1, "outer_planes_before_relaxing": "O, Hf at 1.0 Å, O at 2.1 Å, O at 2.6 Å", "on_the_relaxed_bare_face": "each element's outermost atom lies at a depth of 0.0 Å for O and 0.9 Å for Hf", "hse06_gap_eV": 6.3, "r2scan_rvv10_gap_without_spin_orbit_coupling_eV": 5.16, "spin_orbit_coupling_included": true, "bare_ionisation_energy_eV": 9.07, "bare_electron_affinity_eV": 2.77}, "film": {"formula": "CdAs2O6", "space_group": "P-31m", "lattice_lengths_A": [4.844, 4.844, 4.877], "face": "(10-10)", "cells_in_the_ending": 1, "outer_planes_before_relaxing": "AsO₂, CdO₂ at 1.6 Å, AsO₂ at 3.1 Å", "on_the_relaxed_bare_face": "each element's outermost atom lies at a depth of 0.0 Å for O, 1.1 Å for As and 2.5 Å for Cd", "note": "The lattice lengths are the unstrained crystal's, and the bare levels the strained film's.", "hse06_gap_eV": 4.22, "r2scan_rvv10_gap_without_spin_orbit_coupling_eV": 3.05, "spin_orbit_coupling_included": true, "bare_ionisation_energy_eV": 11.26, "bare_electron_affinity_eV": 7.04}, "fit": "1 cell of CdAs₂O₆(10-10) on 2 of HfO₂(001), with [0001] along [110], in 25.4 Å² and 87 atoms; the film is strained by +4.0% and +3.4% in the plane and −2.1% along its normal", "values": {"valence_offset_eV": 0.19, "conduction_offset_eV": -1.89, "work_of_separation_J_per_m2": 2.76, "shortest_distance_across_A": 1.85, "interface_dipole_eV": 2.38, "alignment": "straddling (type I), with the lower conduction edge in CdAs₂O₆ and the higher valence edge in CdAs₂O₆"}, "standard_errors": {}, "definitions": {"valence_offset_eV": "The film's valence edge less the substrate's.", "conduction_offset_eV": "The film's conduction edge less the substrate's.", "work_of_separation_J_per_m2": "The energy to part the interface into two relaxed slabs, with the film still strained.", "shortest_distance_across_A": "The shortest distance between an atom of the substrate and one of the film.", "interface_dipole_eV": "How far joining raises the film's levels against the substrate's, from where a common vacuum level puts them."}, "search": ["the learned potential PET-MAD, with D3's dispersion, relaxed 32 placings, and has a work of separation of 2.62 J/m² for this one", "HfO₂ ends, before relaxing and in one cell of its face, in O, Hf at 1.0 Å, O at 2.1 Å, O at 2.6 Å", "CdAs₂O₆ ends, before relaxing and in one cell of its face, in AsO₂, CdO₂ at 1.6 Å, AsO₂ at 3.1 Å"], "other_endings": [], "bonding": "shortest distance across 1.85 Å (As–O, the film's atom first); contacts within 1.17 times their covalent radii and 0.7 Å of both atoms' shortest: As–O 7.9 per nm² at 1.85–1.88 Å, O–Hf 11.8 per nm² at 2.13–2.30 Å", "structure": {"cell_A": [[3.564, 3.564, 0.0], [-3.564, 3.564, 0.0], [0.0, 0.0, 53.76]], "symbols": "O Hf O O Hf O O Hf O O Hf O O Hf O O Hf O O Hf O O Hf O O Hf O O Hf O O Hf O O Hf O O Hf O O Hf O O O As Cd O O As O O O O As Cd O O As O O O O As Cd O O As O O O O As Cd O O As O O O O As Cd O O As O O", "substrate_atoms": 42, "positions_from_the_learned_potential_A": [[-1.81, 3.57, 7.41], [1.76, 1.79, 8.36], [-0.02, 1.79, 9.29], [-1.8, 3.57, 10.02], [3.54, 3.56, 10.99], [-0.0, 1.78, 11.99], [-1.78, 3.56, 12.59], [1.78, 1.78, 13.6], [0.0, 1.78, 14.64], [-1.78, 3.56, 15.14], [0.0, 0.0, 16.18], [0.0, 1.78, 17.22], [-1.78, 3.56, 17.72], [1.78, 1.78, 18.76], [-0.01, 2.06, 19.66], [-1.89, 3.66, 20.3], [0.04, 6.93, 21.54], [-0.03, 1.75, 22.2], [-1.66, 3.59, 22.92], [-1.14, 5.09, 24.25], [0.43, 1.7, 24.82], [1.76, 3.57, 7.41], [1.76, 5.35, 8.36], [-0.02, 5.36, 9.29], [1.76, 3.57, 10.02], [-0.02, 3.56, 10.99], [-0.0, 5.35, 11.99], [1.78, 3.56, 12.59], [-1.78, 1.78, 13.6], [-0.0, 5.35, 14.64], [1.78, 3.56, 15.14], [0.0, 3.56, 16.18], [-0.0, 5.35, 17.22], [1.78, 3.56, 17.72], [-1.78, 1.78, 18.76], [0.01, 5.29, 19.84], [1.89, 3.58, 20.43], [-0.06, 3.51, 21.23], [0.42, 5.1, 22.49], [2.39, 3.32, 23.28], [-1.37, 1.75, 23.86], [0.68, 4.58, 25.04], [-0.4, 3.21, 46.35], [2.35, 2.79, 45.43], [0.73, 3.02, 45.22], [0.2, 6.58, 43.8], [0.62, 4.2, 43.82], [0.12, 1.83, 43.94], [0.26, 2.96, 42.5], [2.08, 2.57, 42.3], [-1.59, 3.34, 42.42], [0.16, 1.52, 41.34], [0.26, 4.31, 41.27], [-1.57, 4.71, 41.17], [1.99, 4.7, 39.78], [2.29, 2.3, 39.78], [-1.88, 3.54, 39.78], [-1.58, 4.7, 38.39], [0.26, 4.32, 38.25], [0.15, 1.53, 38.25], [-1.63, 3.3, 37.2], [2.04, 2.53, 37.2], [0.21, 2.92, 37.07], [0.21, 6.48, 35.67], [0.51, 4.08, 35.68], [-0.1, 1.76, 35.67], [0.21, 2.92, 34.28], [2.05, 2.54, 34.15], [-1.63, 3.31, 34.15], [0.15, 1.52, 33.1], [0.26, 4.31, 33.09], [-1.58, 4.7, 32.96], [1.99, 4.7, 31.57], [2.29, 2.3, 31.57], [-1.88, 3.54, 31.57], [-1.57, 4.7, 30.18], [0.26, 4.3, 30.08], [0.16, 1.52, 30.03], [-1.61, 3.31, 28.97], [2.07, 2.55, 29.02], [0.24, 2.93, 28.87], [0.28, 6.56, 27.49], [0.53, 4.16, 27.53], [0.03, 1.81, 27.43], [0.46, 3.03, 26.11], [2.23, 2.73, 26.01], [-1.29, 3.24, 25.56]], "relaxed_positions_A": [[-1.81, 3.57, 7.41], [1.76, 1.79, 8.36], [-0.02, 1.79, 9.29], [-1.8, 3.57, 10.02], [3.54, 3.56, 10.99], [-0.0, 1.78, 11.99], [-1.78, 3.56, 12.59], [1.78, 1.78, 13.6], [0.0, 1.78, 14.64], [-1.78, 3.56, 15.14], [0.0, 0.0, 16.18], [0.0, 1.78, 17.22], [-1.78, 3.56, 17.72], [1.78, 1.78, 18.76], [-0.01, 2.04, 19.67], [-1.89, 3.65, 20.3], [0.04, 6.94, 21.53], [-0.03, 1.75, 22.21], [-1.67, 3.59, 22.92], [-1.16, 5.09, 24.24], [0.42, 1.69, 24.82], [1.76, 3.57, 7.41], [1.76, 5.35, 8.36], [-0.02, 5.36, 9.29], [1.76, 3.57, 10.02], [-0.02, 3.56, 10.99], [-0.0, 5.35, 11.99], [1.78, 3.56, 12.59], [-1.78, 1.78, 13.6], [0.0, 5.35, 14.64], [1.78, 3.56, 15.14], [0.0, 3.56, 16.18], [0.0, 5.35, 17.22], [1.78, 3.56, 17.72], [-1.78, 1.78, 18.76], [0.01, 5.29, 19.84], [1.89, 3.58, 20.43], [-0.06, 3.51, 21.22], [0.41, 5.1, 22.48], [2.38, 3.32, 23.26], [-1.39, 1.74, 23.85], [0.66, 4.56, 25.03], [-0.37, 3.23, 46.34], [2.38, 2.8, 45.42], [0.76, 3.04, 45.21], [0.22, 6.59, 43.79], [0.65, 4.22, 43.81], [0.14, 1.85, 43.93], [0.29, 2.98, 42.49], [2.11, 2.59, 42.29], [-1.56, 3.36, 42.41], [0.19, 1.54, 41.33], [0.29, 4.33, 41.26], [-1.54, 4.73, 41.15], [2.02, 4.72, 39.77], [2.32, 2.31, 39.77], [-1.85, 3.56, 39.77], [-1.55, 4.72, 38.38], [0.29, 4.34, 38.24], [0.18, 1.54, 38.24], [-1.6, 3.32, 37.19], [2.07, 2.55, 37.19], [0.23, 2.94, 37.05], [0.23, 6.5, 35.66], [0.53, 4.1, 35.66], [-0.07, 1.78, 35.66], [0.23, 2.94, 34.27], [2.07, 2.55, 34.13], [-1.6, 3.33, 34.13], [0.18, 1.54, 33.08], [0.29, 4.33, 33.08], [-1.55, 4.72, 32.95], [2.02, 4.72, 31.55], [2.32, 2.31, 31.56], [-1.85, 3.56, 31.55], [-1.54, 4.72, 30.17], [0.28, 4.32, 30.06], [0.19, 1.53, 30.02], [-1.58, 3.32, 28.97], [2.09, 2.57, 29.01], [0.26, 2.94, 28.86], [0.33, 6.57, 27.44], [0.53, 4.16, 27.52], [0.04, 1.82, 27.43], [0.45, 3.03, 26.1], [2.22, 2.73, 26.0], [-1.31, 3.23, 25.57]], "largest_force_eV_per_A": 0.072}, "notes_on_the_results": {"warnings": ["In the slab of CdAs₂O₆, the elements' potentials have shifted from the bulk's by amounts that differ by 0.29 eV, and their mean places its edges.", "Alone, the slab of CdAs₂O₆ has rearranged, moving an atom of O by 1.5 Å. Its bare levels are that slab's, and the work is measured against it."]}, "run_times": ["structure search with the learned potential PET-MAD and D3 (87 atoms): 226 s on 16 vCPUs (Intel Xeon).", "r²SCAN+rVV10 potentials and edges of a bulk crystal in our DFT code, 2 runs (6 to 9 atoms): 4 to 6 s each on 16 vCPUs (AMD EPYC).", "HSE06 band edges of a bulk crystal in our DFT code, 2 runs (6 to 9 atoms): 7 to 12 s each on 16 vCPUs (AMD EPYC).", "r²SCAN+rVV10 relaxation of a slab in our DFT code, 3 runs (42 to 87 atoms): 57 to 305 s each on 16 vCPUs (Intel Xeon).", "r²SCAN+rVV10 single point of a slab in our DFT code, 3 runs (42 to 87 atoms): 18 to 99 s each on 16 vCPUs (Intel Xeon)."]}